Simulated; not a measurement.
{"formula": "CuAl3Se5", "space_group": "P1", "property": "orbital make-up of the electronic states", "method": {"name": "r²SCAN, with Löwdin's projections of the states", "program": "our DFT code", "known_error": "In our tests on 61 crystals, our DFT code and VASP agreed within 0.05 eV on a centre and 1 point on a share nine times in ten, but another choice of orbitals often changes a share by 10 to 60% of itself, and typically moves a centre by 0.1 eV, or by 0.3 for an early metal's d and 0.7 for a metal's p."}, "notes": ["Our DFT code projects the states on free atoms' orbitals, made orthogonal by Löwdin's method, and our own script averages over energy, so counts and shares are approximate.", "A shell's centre is the mean energy of the middle 80% of its filled states, over all its element's atoms, and its marks are the means around their 10% and 90% points. Its count includes its share of the bonds, so a formally empty shell has one too.", "Energies are from the valence-band top, and states are counted down to −12 eV, or −17 for Al 3p and Se 4p. A shell may have gaps between its marks, so its centre is a mean and needn't be a level. Weight in a distant band can pull a mark far out, and the centre too.", "The shares of the highest filled and the lowest empty state are means over any states that are degenerate with them. Those within 0.3 eV can differ, since a flatter band nearby can outweigh that state.", "These states are calculated without spin–orbit coupling, which would split Se 4p.", "The remaining notes are on the crystal's structure and ground state.", "r²SCAN puts Cu's and Ag's filled d levels too high, so such a compound's gap is typically 0.6 to 1.1 eV too narrow, and can close."], "caution": "Some of these results are doubtful; see the notes after them.", "structure": {"cell": {"a": 5.534, "b": 6.728, "c": 6.799, "alpha": 79.7, "beta": 65.99, "gamma": 65.78}, "sites": [["Cu", "1a", 0, 0, 0], ["Al", "1a", 0.2342, 0.2025, 0.4084], ["Al", "1a", 0.6225, 0.5901, 0.1995], ["Al", "1a", 0.7956, 0.8021, 0.6193], ["Se", "1a", 0.1613, 0.9018, 0.3084], ["Se", "1a", 0.3631, 0.1087, 0.713], ["Se", "1a", 0.5522, 0.3072, 0.0952], ["Se", "1a", 0.7592, 0.4923, 0.5127], ["Se", "1a", 0.97, 0.6861, 0.9027]], "relaxed_in": "r²SCAN", "starting_structure": "a guess, made by putting other elements into another crystal's structure, and relaxing or resizing it with learned potentials"}, "values": {"filled_shells": {"Cu 3d": {"electrons_per_atom": 9.8, "centre_eV": -1.1, "lower_mark_eV": -2.8, "upper_mark_eV": -0.2}, "Al 3p": {"electrons_per_atom": 1.6, "centre_eV": null, "lower_mark_eV": null, "upper_mark_eV": -2.0}, "Se 4p": {"electrons_per_atom": 4.6, "centre_eV": -3.18, "lower_mark_eV": -5.7, "upper_mark_eV": -1.0}}, "shares_within_0.3_eV_of_the_valence_band_top_percent": {"Cu 3d": 50, "Se 4p": 43, "Al 3p": 2, "the rest": 4}, "shares_within_0.3_eV_of_the_conduction_band_bottom_percent": {"Al 3p": 44, "Se 4p": 12, "Cu 3d": 2, "the rest": 43}, "shares_of_the_highest_filled_state_percent": {"Se 4p": 53, "Cu 3d": 42, "Al 3p": 2, "the rest": 3}, "shares_of_the_lowest_empty_state_percent": {"Se 4p": 15, "Al 3p": 1, "the rest": 83}}, "ground_state": {"method": "r²SCAN", "program": "our DFT code", "energy_above_hull_meV_per_atom": 2, "magnetic_order": "none"}, "notes_on_the_results": {"notes": ["Part of Al 3p lies far down, among the s bands, which pull its lower mark down to −13.6 eV, and can pull its centre too, which comes out at −6.25 eV, so neither is given as a value.", "The rest of the states lies in shells that aren't named, such as most elements' outer s, or in no orbital, as between the atoms. At the conduction-band bottom it is so large that the named shells are a poor description. Most metals' empty p shells aren't projected on, so their neighbours' counts and shares take in part of that weight."]}, "run_times": {"this_property": ["Our DFT code, r²SCAN single point with density of states (9 atoms, 96 k-points, 972-point k-mesh for the density of states): 52 s on 16 vCPUs (AMD EPYC)."]}}